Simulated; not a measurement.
{"series": "Interstitials diffusing along the (120) twin boundary of HfO2 (monoclinic)", "what_changes": "the moving element or its charge", "about": "These values are gathered from the members' own records, and the series may have further members that aren't given here. A pair of members is compared in the methods that have both. The methods disagree on it if two put it in opposite orders, each by more than any stated margin, and it's otherwise too close to tell if one is within that margin. Signs are counted likewise. A percentage is null where the mean size is within the margin. Agreement between methods doesn't show that they're right.", "quantities": [{"quantity": "migration barrier in the easiest direction, in eV", "methods_and_checks": ["r²SCAN forms and saddles in the DFT code, from a learned potential's search, with the other methods as single points on those structures, scaled to their own lattices. They're at 0 K, with one defect in a small periodic cell. Each migration barrier counts from the lowest state in its own cell, so a boundary that binds the mover can have a higher one than the crystal and still carry more. A migration barrier leaves out the cost of forming the defect. A charged cell has no correction for its images. No antisites were sought. DD-PBE0 is a dielectric-dependent hybrid, whose share of exact exchange, 0.22, is one over r²SCAN's electronic permittivity of the host. This sort missed its lab check, of migration barriers in oxides. The mean error of r²SCAN was 2.69 eV for 6 measured activation energies, none in HfO₂ (75% of their size, with all of ours too low). Differences between movers in one oxide were off by 2.33 eV, or 166% of their measured size. A measured one can include the cost of forming the defect, which a migration barrier doesn't."], "members": [{"member": "H as an interstitial, at charge +1", "note": "For H as an interstitial, at the boundary: its lowest form also has Hf of the clean cell over 0.7 Å from any site, as when the guest pushes an atom aside or takes its place. The relaxed hops of its routes don't pass that form, so its barriers assume equilibrium between the forms, and leaving it may take more.", "r²SCAN": 1.15, "HSE06": 1.2, "DD-PBE0": 1.19, "PBEsol": 1.02}, {"member": "the O interstitial, at charge -2", "r²SCAN": 0.29, "HSE06": 0.32, "DD-PBE0": 0.32, "PBEsol": 0.33}], "agreement": {"margin": 0.05, "all methods": {"on_each_member's_sign": {"agree": 2, "disagree": 0}, "on_each_pair's_order": {"agree": 1, "disagree": 0}}, "HSE06 against r²SCAN": {"on_each_member's_sign": {"agree": 2, "disagree": 0}, "on_each_pair's_order": {"agree": 1, "disagree": 0}, "mean_difference": 0.04, "mean_absolute_difference_as_percent_of_the_mean_size": 5.6, "mean_absolute_difference_in_changes_between_members_as_percent_of_their_mean_size": 2.3}, "DD-PBE0 against r²SCAN": {"on_each_member's_sign": {"agree": 2, "disagree": 0}, "on_each_pair's_order": {"agree": 1, "disagree": 0}, "mean_difference": 0.035, "mean_absolute_difference_as_percent_of_the_mean_size": 4.9, "mean_absolute_difference_in_changes_between_members_as_percent_of_their_mean_size": 1.2}, "PBEsol against r²SCAN": {"on_each_member's_sign": {"agree": 2, "disagree": 0}, "on_each_pair's_order": {"agree": 1, "disagree": 0}, "mean_difference": -0.045, "mean_absolute_difference_as_percent_of_the_mean_size": 11.8, "mean_absolute_difference_in_changes_between_members_as_percent_of_their_mean_size": 19.8}}}, {"quantity": "migration barrier in the easiest direction less the perfect crystal's, in eV", "methods_and_checks": ["r²SCAN forms and saddles in the DFT code, from a learned potential's search, with the other methods as single points on those structures, scaled to their own lattices. They're at 0 K, with one defect in a small periodic cell. Each migration barrier counts from the lowest state in its own cell, so a boundary that binds the mover can have a higher one than the crystal and still carry more. A migration barrier leaves out the cost of forming the defect. A charged cell has no correction for its images. No antisites were sought. DD-PBE0 is a dielectric-dependent hybrid, whose share of exact exchange, 0.22, is one over r²SCAN's electronic permittivity of the host. This sort missed its lab check, of migration barriers in oxides. The mean error of r²SCAN was 2.69 eV for 6 measured activation energies, none in HfO₂ (75% of their size, with all of ours too low). Differences between movers in one oxide were off by 2.33 eV, or 166% of their measured size. A measured one can include the cost of forming the defect, which a migration barrier doesn't."], "members": [{"member": "H as an interstitial, at charge +1", "note": "For H as an interstitial, at the boundary: its lowest form also has Hf of the clean cell over 0.7 Å from any site, as when the guest pushes an atom aside or takes its place. The relaxed hops of its routes don't pass that form, so its barriers assume equilibrium between the forms, and leaving it may take more.", "r²SCAN": 0.62, "HSE06": 0.67, "DD-PBE0": 0.67, "PBEsol": 0.52}, {"member": "the O interstitial, at charge -2", "r²SCAN": 0.07, "HSE06": 0.08, "DD-PBE0": 0.08, "PBEsol": 0.11}], "agreement": {"margin": 0.05, "all methods": {"on_each_member's_sign": {"agree": 2, "disagree": 0}, "on_each_pair's_order": {"agree": 1, "disagree": 0}}, "HSE06 against r²SCAN": {"on_each_member's_sign": {"agree": 2, "disagree": 0}, "on_each_pair's_order": {"agree": 1, "disagree": 0}, "mean_difference": 0.03, "mean_absolute_difference_as_percent_of_the_mean_size": 8.7, "mean_absolute_difference_in_changes_between_members_as_percent_of_their_mean_size": 7.3}, "DD-PBE0 against r²SCAN": {"on_each_member's_sign": {"agree": 2, "disagree": 0}, "on_each_pair's_order": {"agree": 1, "disagree": 0}, "mean_difference": 0.03, "mean_absolute_difference_as_percent_of_the_mean_size": 8.7, "mean_absolute_difference_in_changes_between_members_as_percent_of_their_mean_size": 7.3}, "PBEsol against r²SCAN": {"on_each_member's_sign": {"agree": 2, "disagree": 0}, "on_each_pair's_order": {"agree": 1, "disagree": 0}, "mean_difference": -0.03, "mean_absolute_difference_as_percent_of_the_mean_size": 20.3, "mean_absolute_difference_in_changes_between_members_as_percent_of_their_mean_size": 25.5}}}]}